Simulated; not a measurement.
{"reaction": "Nb(CH3)3Cl2 + AlH3 → NbH(CH3)2Cl2 + AlH2(CH3)", "what": "Exchange of ligands in the gas: CH3 on Nb changes places with H on the Al of AlH3.", "about": "One reaction of two uncharged molecules in the gas. The first is a precursor for atomic layer or chemical vapour deposition, a fragment of one or the product of its earlier exchanges, and the other a co-reactant, etchant, by-product or radical that it may meet. Such reactions run where doses overlap, and are only analogues of those on a surface. The reaction was listed by rule, so the same pair may react faster in another way, and its molecules may never have been made. Each is taken as a monomer, though some, such as BH3 and many of Al's, dimerise. Formulas show which atoms are joined, and no multiple bonds.", "method": {"program": "PySCF 2.15.1, in Gaussian basis sets with density fitting. Elements beyond Kr have scalar-relativistic core potentials, and lighter ones no relativity.", "search": "The learned potential OrbMol-v2 searched each molecule's shapes, conformers and spins. It sought the path from random guesses with the bonds half made, and by drawing the free molecules together, and followed each saddle down on both sides. Isomers of one complex are taken to interconvert freely.", "structures": "The lowest few forms of each molecule and the lowest path's saddles were relaxed in ωB97X-D3(BJ), in def2-TZVP with def2-SVP on C and H. So were that path's intermediates, and the reactants' complex and the deepest one where the potential binds them by over 34 kJ/mol, in one whole spin. That functional also gave the harmonic vibrations (by finite differences), the dipoles, the Mayer bond orders and the Hirshfeld charges, whose free atoms are spherical, spin-restricted Hartree–Fock ones.", "energies": "Single points on those structures in def2-TZVPD, with no counterpoise correction. ωB97M-V is the main method, and each molecule has the spin that is lowest in it. Open shells are unrestricted, and so is a singlet saddle, pair's complex or molecule with a partly filled d shell, where ωB97X-D3(BJ) finds that lower. Those states were tested for stability only in that functional, from which the others start. The d⁰ molecules of Cr, Ru and Os were tested too, unless a doubt says otherwise, but are taken as open shells only where all four functionals prefer that by 8 kJ/mol or more, since exact exchange favours it. Other singlet molecules are restricted and untested. r²SCAN has no exact exchange, and usually puts barriers too low. Spin–orbit coupling is left out, but for the levels of free O, OH and halogen atoms, which are from separate first-order PBE0 runs in our DFT code.", "CCSD(T)": "On restricted Hartree–Fock orbitals with a frozen core, in def2-TZVPP, plus MP2's change on going to def2-QZVPP. It isn't extrapolated to a complete basis. Transition metals' outer s and p shells, and the d shells of Ga to Br and In to I, are correlated in these valence bases with no counterpoise correction, which overbinds their saddles and complexes (by up to 26 kJ/mol, or 39%, in a few tests in MP2).", "thermal_terms": "Ideal gases at 1 bar, of rigid rotors with unscaled harmonic vibrations, each in one conformer. The entropy of modes under about 100 cm⁻¹ is damped by Grimme's formula. All the methods share these terms.", "rates": "Transition-state theory from the free reactants over each saddle, with Eckart's tunnelling. That is in series with their meeting, as hard spheres 5 Å across, and with the products' parting, by detailed balance with such a meeting (or for a single product, with its falling apart at kT/h). They're forward rates, in the limit of high pressure, with any complex in a steady state. An error of 10 kJ/mol changes one eightfold at 300 °C. The shared entropies' error can be tenfold too, and isn't in the spread."}, "known_errors": ["Against measurements on small molecules, ωB97M-V missed three of our five marks. Its reaction enthalpies are off by 7 kJ/mol on average (8%) in 27 cases with no transition metal, which passed, and by 20 (24%) in 14 with one, which missed. Its 16 rates of abstraction are off threefold on average, which passed. Its 12 other rates are off twentyfold, and their changes between like cases by 106%, which missed. The worst are its only two of transition metals: Ti(NMe2)4 with NH3 is ten million times too slow, for no known reason, and Fe(CO)4 with H2, which changes spin, 20,000 times too fast. Its 20 activation energies are off by 7 kJ/mol (42%), which missed. In that order CCSD(T), which lacks that Ti case, is off by 6%, 16%, elevenfold, eightfold and 21%. Four more cases have no calculated rate. Nearly all the rates are of silanes and germanes, and none is of Mo, W, Ru, Rh or Ir, nor of an exchange between centres, a silylation, an addition to an oxo or a transfer of O.", "In 47 random cases with a rate, most of them small, a separate search from other random starts gave one over ten times higher in 1 (2%), by 300,000 times, and over ten times lower in 2.", "DFT refines only the potential's lowest saddle for a stage, unless that fails. "], "molecules": {"Nb(CH3)3Cl2": {"spin": "singlet", "reacting_bonds": ["Nb–C 2.13 Å, order 1.13"], "charges_e": ["Nb +0.79"], "dipole_D": 0.05, "symmetry_number": 6}, "AlH3": {"spin": "singlet", "reacting_bonds": ["Al–H 1.59 Å, order 0.95"], "charges_e": ["Al +0.49"], "dipole_D": 0.0, "symmetry_number": 6}, "NbH(CH3)2Cl2": {"spin": "singlet", "reacting_bonds": ["Nb–H 1.72 Å, order 0.97"], "charges_e": ["Nb +0.74"], "dipole_D": 1.85, "symmetry_number": 2}, "AlH2(CH3)": {"spin": "singlet", "reacting_bonds": ["Al–C 1.95 Å, order 1.07"], "charges_e": ["Al +0.52"], "dipole_D": 0.82, "symmetry_number": 2}}, "reaction_enthalpy_at_298_K_kJ_mol": {"ωB97M-V": -13.6, "PW6B95-D3(BJ)": -12.2, "PBE0-D3(BJ)": -13.6, "r²SCAN-D4": -12.9, "CCSD(T)": -8.4, "range": "5.2 kJ/mol, 43% of their mean size", "signs": "agree"}, "of_which_zero_point_kJ_mol": 3.3, "reaction_entropy_at_298_K_J_mol_K": 32.4, "ωB97M-V_reaction_free_energy_at_1_bar_kJ_mol": {"100 °C": -25.8, "200 °C": -29.2, "300 °C": -32.5, "400 °C": -35.8}, "paths": [{"whole_spin": "singlet", "tries": 88, "path": "The lowest found. A lower one may exist.", "stages": [{"imaginary_mode_cm-1": "142i", "enthalpy_over_the_free_reactants_at_298_K_kJ_mol": {"ωB97M-V": -54.9, "PW6B95-D3(BJ)": -65.3, "PBE0-D3(BJ)": -65.6, "r²SCAN-D4": -58.3, "CCSD(T)": -57.0, "range": "10.7 kJ/mol, 18% of their mean size", "signs": "agree"}, "of_which_zero_point_kJ_mol": 17.8, "entropy_at_298_K_J_mol_K": -165.9, "parting": ["Nb–C 2.22 Å, order 0.87", "Al–H 1.82 Å, order 0.24"], "forming": ["Nb–H 1.74 Å, order 0.69", "Al–C 2.38 Å, order 0.32"], "other_bonds_between_the_two": ["Nb–Al 2.91 Å, order 0.31", "Cl–Al 2.23 Å, order 0.71"], "charge_on_the_first_reactants_atoms_e": 0.12, "structure_Å": "Nb 0.00 0.00 0.00; C 1.80 0.93 0.67; H 2.15 1.69 -0.04; H 2.63 0.24 0.88; H 1.49 1.41 1.61; C -1.50 1.47 0.43; H -1.15 2.51 0.35; H -2.36 1.34 -0.24; H -1.80 1.25 1.47; C -0.66 -1.66 -1.33; H -0.85 -2.29 -0.45; H -1.63 -1.40 -1.78; H -0.14 -2.34 -2.03; Cl -0.11 1.58 -2.11; Cl -0.06 -1.29 1.91; Al 0.72 -0.38 -2.80; H 2.27 -0.50 -3.10; H 1.33 -0.23 -1.09; H -0.26 -0.84 -3.95"}], "lowest_complexes_found": [{"what": "the products' complex", "enthalpy_over_the_free_reactants_at_298_K_kJ_mol": {"ωB97M-V": -129.3, "PW6B95-D3(BJ)": -136.8, "PBE0-D3(BJ)": -139.2, "r²SCAN-D4": -131.7, "range": "9.9 kJ/mol, 7% of their mean size", "signs": "agree"}, "entropy_at_298_K_J_mol_K": -146.1, "parting": ["Nb–C 4.18 Å, order 0.00", "Al–H 2.22 Å, order 0.11"], "forming": ["Nb–H 1.73 Å, order 0.85", "Al–C 1.95 Å, order 1.11"], "other_bonds_between_the_two": ["Nb–Al 2.95 Å, order 0.33", "Nb–H 1.81 Å, order 0.58", "Cl–Al 2.25 Å, order 0.67"], "charge_on_the_first_reactants_atoms_e": 0.01}, {"what": "the reactants' complex", "enthalpy_over_the_free_reactants_at_298_K_kJ_mol": {"ωB97M-V": -102.5, "PW6B95-D3(BJ)": -108.7, "PBE0-D3(BJ)": -108.6, "r²SCAN-D4": -104.9, "range": "6.2 kJ/mol, 6% of their mean size", "signs": "agree"}, "entropy_at_298_K_J_mol_K": -158.9, "parting": ["Nb–C 2.14 Å, order 1.16", "Al–H 1.66 Å, order 0.44"], "forming": ["Nb–H 1.87 Å, order 0.49", "Al–C 3.36 Å, order 0.00"], "other_bonds_between_the_two": ["Nb–Al 3.10 Å, order 0.24", "Cl–Al 2.22 Å, order 0.70"], "charge_on_the_first_reactants_atoms_e": 0.1}]}], "rates": {"°C": [100, 200, 300, 400], "log10_rate_constant_cm3_per_molecule_and_s": {"ωB97M-V": [-9.4, -9.4, -9.7, -10.1], "PW6B95-D3(BJ)": [-9.4, -9.3, -9.4, -9.6], "PBE0-D3(BJ)": [-9.4, -9.3, -9.3, -9.5], "r²SCAN-D4": [-9.4, -9.4, -9.5, -9.9], "CCSD(T)": [-9.4, -9.4, -9.6, -10.0], "range": [0.0, 0.1, 0.4, 0.6]}, "ωB97M-V_log10_chance_per_collision": [0.0, -0.1, -0.4, -0.9], "ωB97M-V_limited_at_300_°C_by": "a saddle", "ωB97M-V_tunnelling_factor_at_the_highest_saddle": [1.0, 1.0, 1.0, 1.0]}, "doubts": ["Some of these results are doubtful; see the notes after them."], "notes_on_the_results": {"doubts": ["Its highest saddle lies below the free reactants in electronic energy, where transition-state theory overstates the rate. No barrier was sought on the way into the complex before it."]}, "run_times": ["search over shapes, conformers and spins, with the learned potential OrbMol-v2, 4 runs (4 to 15 atoms): 13 to 43 s each on 4 vCPUs (AMD EPYC, Intel Xeon).", "ωB97X-D3(BJ) relaxations and vibrations, and single points in four functionals, in PySCF, 3 runs (12 to 15 atoms): 364 to 934 s each on 8 vCPUs (AMD EPYC, Intel Xeon).", "ωB97X-D3(BJ) relaxations and vibrations, and single points in four functionals, in PySCF, 2 runs (4 to 7 atoms): 15 to 45 s each on 4 vCPUs (AMD EPYC).", "search for a reaction's path, with the learned potential OrbMol-v2 (19 atoms): 386 s on 16 vCPUs (Intel Xeon).", "ωB97X-D3(BJ) saddle search and vibrations, and single points in four functionals, in PySCF (19 atoms): 1,787 s on 8 vCPUs (Intel Xeon).", "ωB97X-D3(BJ) relaxation of a complex, its vibrations, and single points in four functionals, in PySCF, 2 runs (19 atoms): 1,857 to 1,992 s each on 8 vCPUs (Intel Xeon).", "CCSD(T) in a triple-zeta basis, and MP2 in that and a quadruple-zeta one, in PySCF (19 atoms): 3,299 s on 32 vCPUs (AMD EPYC).", "CCSD(T) in a triple-zeta basis, and MP2 in that and a quadruple-zeta one, in PySCF, 2 runs (12 to 15 atoms): 1,125 to 2,659 s each on 16 vCPUs (AMD EPYC, Intel Xeon).", "CCSD(T) in a triple-zeta basis, and MP2 in that and a quadruple-zeta one, in PySCF, 2 runs (4 to 7 atoms): 7 to 32 s each on 4 vCPUs (AMD EPYC).", "search for forms with the ligands in other places, with the learned potential OrbMol-v2 (12 atoms): 25 s on 4 vCPUs (AMD EPYC)."]}